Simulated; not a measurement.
{"formula": "NaReF8", "space_group": "P4/nmm", "property": "band gap", "method": {"name": "HSE06, without phonons or spin–orbit coupling, but for the values that name the coupling", "program": "dft", "known_error": "We have no test on such crystals, and in our tests on other compounds of early transition metals HSE06 was usually wider than the measured gap, mostly an edge of absorption, by 0.4 to 1.0 eV."}, "notes": ["The change that spin–orbit coupling makes to the gap is from HSE06 made self-consistent with it."], "values": {"band_gap_eV": 3.56, "gap_type": "indirect", "valence_top_at": "Z", "conduction_bottom_at": "Γ", "least_direct_gap_eV": 3.6, "least_direct_gap_at": "Γ", "band_gap_with_spin_orbit_eV": 3.55, "least_direct_gap_with_spin_orbit_eV": 3.59}, "structure": {"origin_choice": 2, "cell": {"a": 7.096, "c": 4.804}, "sites": [["Na", "2a", 0.75, 0.25, 0], ["Re", "2c", 0.25, 0.25, 0.4062], ["F", "8i", 0.25, 0.0241, 0.6149], ["F", "8j", 0.0921, 0.0921, 0.1872]], "relaxed_in": "r²SCAN", "starting_structure": "a guess, made by putting other elements into another crystal's structure, and relaxing or resizing it with learned potentials"}, "ground_state": {"method": "r²SCAN", "program": "dft", "energy_above_hull_meV_per_atom": 4, "band_gap_eV": 2.14, "band_gap_with_spin_orbit_eV": 2.13, "magnetic_order": "none"}, "run_times": {"this_property": ["HSE06 single point with band energies (20 atoms, 54 k-points, bands at 4 k-points): 35 s on 16 vCPUs (Intel Xeon).", "HSE06 single point (20 atoms, 16 k-points): 15 s on 16 vCPUs (Intel Xeon).", "HSE06+SOC single point (20 atoms, 16 k-points): 2.2 min on 16 vCPUs (Intel Xeon).", "Together these used 48 vCPU-minutes."]}}